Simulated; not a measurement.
{"formula": "Cr2ZrO8", "space_group": "P-3m1", "property": "orbital make-up of the electronic states", "method": {"name": "r²SCAN+rVV10, with Löwdin's projections of the states", "program": "our DFT code", "known_error": "In our tests on 61 crystals, our DFT code and VASP agreed within 0.05 eV on a centre and 1 point on a share nine times in ten, but another choice of orbitals often changes a share by 10 to 60% of itself, and typically moves a centre by 0.1 eV, or by 0.3 for an early metal's d and 0.7 for a metal's p."}, "notes": ["Our DFT code projects the states on free atoms' orbitals, made orthogonal by Löwdin's method, and our own script averages over energy, so counts and shares are approximate.", "A shell's centre is the mean energy of the middle 80% of its filled states, over all its element's atoms, and its marks are the means around their 10% and 90% points. Its count includes its share of the bonds, so a formally empty shell has one too.", "What a shell has below the lowest energy that is counted, as in the 2s bands of N, O and F, is left out, so its count can be short.", "Energies are from the valence-band top, and states are counted down to −12 eV. A shell may have gaps between its marks, so its centre is a mean and needn't be a level. Weight in a distant band can pull a mark far out, and the centre too.", "The shares of the highest filled and the lowest empty state are means over any states that are degenerate with them. Those within 0.3 eV can differ, since a flatter band nearby can outweigh that state.", "The rest of the states lies in shells that aren't named, such as most elements' outer s, or in no orbital, as between the atoms. Most metals' empty p shells aren't projected on, so their neighbours' counts and shares take in part of that weight.", "The remaining notes are on the crystal's structure and ground state.", "The gap in r²SCAN+rVV10 is typically 20 to 30% too narrow, by our tests."], "values": {"filled_shells": {"Cr 3d": {"electrons_per_atom": 3.8, "centre_eV": -3.73, "lower_mark_eV": -4.7, "upper_mark_eV": -2.5}, "Zr 4d": {"electrons_per_atom": 1.6, "centre_eV": -3.25, "lower_mark_eV": -4.8, "upper_mark_eV": -1.2}, "O 2p": {"electrons_per_atom": 4.6, "centre_eV": -2.16, "lower_mark_eV": -4.3, "upper_mark_eV": -0.3}}, "shares_within_0.3_eV_of_the_valence_band_top_percent": {"O 2p": 98, "Cr 3d": 1, "the rest": 1}, "shares_within_0.3_eV_of_the_conduction_band_bottom_percent": {"Cr 3d": 53, "O 2p": 26, "Zr 4d": 17, "the rest": 4}, "shares_of_the_highest_filled_state_percent": {"O 2p": 98, "Cr 3d": 1, "the rest": 1}, "shares_of_the_lowest_empty_state_percent": {"Cr 3d": 54, "O 2p": 22, "Zr 4d": 19, "the rest": 4}}, "structure": {"cell": {"a": 5.708, "c": 5.334}, "sites": [["Cr", "2d", "1/3", "2/3", 0.3172], ["Zr", "1a", 0, 0, 0], ["O", "2d", "1/3", "2/3", 0.6112], ["O", "6i", 0.1739, 0.8261, 0.2183]], "relaxed_in": "r²SCAN+rVV10", "starting_structure": "a guess, made by putting other elements into another crystal's structure, and relaxing or resizing it with learned potentials"}, "ground_state": {"method": "r²SCAN+rVV10", "program": "our DFT code", "energy_above_hull_meV_per_atom": 0, "magnetic_order": "none"}, "run_times": {"this_property": ["Our DFT code, r²SCAN+rVV10 single point with density of states (11 atoms, 5×5×5 k-mesh, 11×11×11 k-mesh for the density of states): 10 s on 16 vCPUs (AMD EPYC)."]}}